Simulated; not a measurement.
{"material": "F-43m GaAs(100) on I-42m Cu₂CdGeSe₄(001)", "family": "junctions of semiconductors and insulators", "design": {"substrate": "Cu2CdGeSe4", "film": "GaAs", "fit": 1}, "method": "One abrupt interface between two stoichiometric slabs in vacuum, at 0 K, with the film strained to the substrate. Indices are on the axes of each space group's standard setting. Each crystal was relaxed beforehand in r²SCAN+rVV10 in VASP. The learned potential PET-MAD ranked its faces and endings, and with D3 chose the arrangement, and but for magnetic metals and some other magnets set the film's thinning and inner displacements and each slab's far face, which DFT holds as they are. r²SCAN+rVV10 in our DFT code (PAW, 480 eV, dipole correction) relaxed up to 6 Å on each side of the interface, and the same atoms of each slab alone, for up to three pairs of endings. The values are those of the pair with the highest work of separation less the cost of its two cuts, which is the potential's less what the bare slabs gain in DFT. Band edges are those of the unstrained bulk crystals in HSE06, plus any spin–orbit shift from r²SCAN in VASP, lined up by the atoms' potentials in each slab's middle, and followed to the interface along any field there.", "check_against_measurements": {"summary": "The valence offsets were compared with published measurements on 103 pairs, whatever face was measured, and the conduction offsets on 40, many of them derived from measured gaps. They were 0.91 and 0.93 eV off (root mean square). Half of the valence offsets were within 0.38 eV, but 19 missed by over 1 eV, and the worst by 3.9 eV. Sorted afterwards, those with a face that is said to be made neutral by a partly filled plane, or with a warning of a field, did no better than predicting no change, and those with a gap of over 6 eV were about 1.2 eV off. The work and the dipole are unchecked. About a fifth of the library was added after this comparison: most of its magnets, ordered alloys and semimetals, every crystal of over 24 atoms, and those with Pr, Nd or a noble gas.", "properties": {"valence offset": {"bar": "missed, with a mean error in a change of 0.92 eV, against a bar of 0.35 and 1.76 for predicting no change", "least_change_taken_as_resolved": "0.95 eV"}, "conduction offset": {"bar": "missed, with a mean error in a change of 0.70 eV, against a bar of 0.35 and 1.42 for predicting no change", "least_change_taken_as_resolved": "0.95 eV"}}}, "warnings": ["Nothing tests how far the two crystals would react in time, or whether this interface could be grown. Other faces, endings or oxygen contents can give very different values."], "caution": "Some of these results are doubtful; see the notes after them.", "substrate": {"formula": "Cu2CdGeSe4", "space_group": "I-42m", "lattice_lengths_A": [5.754, 5.754, 11.037], "face": "(001)", "cells_in_the_ending": 1, "outer_planes_before_relaxing": "Cu, Se₂ at 1.3 Å, CdGe at 2.8 Å (the cut goes through a plane of Cu₂, and leaves it partly filled, with Cu)", "on_the_relaxed_bare_face": "each element's outermost atom lies at a depth of 0.0 Å for Cu, 0.1 Å for Se, 1.5 Å for Cd and 1.6 Å for Ge", "hse06_gap_eV": 0.83, "r2scan_rvv10_gap_without_spin_orbit_coupling_eV": 0.17, "spin_orbit_coupling_included": true, "bare_ionisation_energy_eV": 5.3, "bare_electron_affinity_eV": 4.47}, "film": {"formula": "GaAs", "space_group": "F-43m", "lattice_lengths_A": [5.65, 5.65, 5.65], "face": "(100)", "cells_in_the_ending": 2, "outer_planes_before_relaxing": "Ga, As₂ at 1.4 Å, Ga₂ at 2.8 Å", "on_the_relaxed_bare_face": "each element's outermost atom lies at a depth of 0.0 Å for Ga and 0.1 Å for As", "note": "The lattice lengths are the unstrained crystal's, and the bare levels the strained film's.", "hse06_gap_eV": 1.31, "r2scan_rvv10_gap_without_spin_orbit_coupling_eV": 1.02, "spin_orbit_coupling_included": true, "bare_ionisation_energy_eV": 4.94, "bare_electron_affinity_eV": 3.63}, "fit": "2 cells of GaAs(100) on 1 of Cu₂CdGeSe₄(001), with [001] along [100], in 33.1 Å² and 64 atoms; the film is strained by +1.8% and +1.8% in the plane and −1.7% along its normal", "values": {"valence_offset_eV": 0.96, "conduction_offset_eV": 1.43, "work_of_separation_J_per_m2": 1.21, "shortest_distance_across_A": 2.34, "interface_dipole_eV": 0.59, "alignment": "a broken gap (type III), with the lower conduction edge in Cu₂CdGeSe₄ and the higher valence edge in GaAs"}, "standard_errors": {"valence_offset_eV": 0.2, "conduction_offset_eV": 0.2, "interface_dipole_eV": 0.2}, "definitions": {"valence_offset_eV": "The film's valence edge less the substrate's.", "conduction_offset_eV": "The film's conduction edge less the substrate's.", "work_of_separation_J_per_m2": "The energy to part the interface into two relaxed slabs, with the film still strained.", "shortest_distance_across_A": "The shortest distance between an atom of the substrate and one of the film.", "interface_dipole_eV": "How far joining raises the film's levels against the substrate's, from where a common vacuum level puts them.", "standard_errors": "Rough allowances for tied endings, a field in a slab, charge in r²SCAN's bands or a semimetal's gap on the k-mesh. They aren't statistical, and leave out the method's own error."}, "search": ["the learned potential PET-MAD, with D3's dispersion, relaxed 32 placings of 2 pairs of endings, and has a work of separation of 1.16 J/m² for this one", "Cu₂CdGeSe₄ ends, before relaxing and in one cell of its face, in Cu, Se₂ at 1.3 Å, CdGe at 2.8 Å (the cut goes through a plane of Cu₂, and leaves it partly filled, with Cu)", "GaAs(100) is made neutral by a partly filled outer plane, and ends, before relaxing and in 2 cells of its face, in Ga, As₂ at 1.4 Å, Ga₂ at 2.8 Å"], "other_endings": ["in the same DFT with GaAs ending in As, Ga₂ at 1.4 Å, As₂ at 2.8 Å, which ranks 1.04 J/m² behind: valence offset −0.57 eV, conduction offset −0.09 eV, dipole +0.11 eV and work of separation 0.53 J/m², with a bare ionisation energy of 5.97 eV for GaAs and As–Cu nearest across (its joined cell's furthest atom, of Cu, moved 0.73 Å; less sure, for charge in r²SCAN's own bands and states deep in a bare slab's gap)"], "bonding": "shortest distance across 2.34 Å (As–Cu, the film's atom first); contacts within 1.17 times their covalent radii and 0.7 Å of both atoms' shortest: As–Cu 6.0 per nm² at 2.34 Å, Ga–Se 6.0 per nm² at 2.60 Å", "structure": {"cell_A": [[5.754, 0.0, 0.0], [0.0, 5.754, 0.0], [0.0, 0.0, 56.0]], "symbols": "Cu Se Se Cd Ge Se Se Cu Cu Se Se Cd Ge Se Se Cu Cu Se Se Cd Ge Se Se Cu Cu Se Se Cd Ge Se Se Cu Ga As As Ga Ga As As Ga Ga As As Ga Ga As As Ga Ga As As Ga Ga As As Ga Ga As As Ga Ga As As Ga", "substrate_atoms": 32, "positions_from_the_learned_potential_A": [[2.88, 0.01, 7.05], [1.17, 4.33, 7.1], [4.6, 1.44, 7.11], [2.87, 2.88, 8.56], [5.75, 5.75, 8.63], [4.41, 4.42, 10.12], [1.34, 1.33, 10.12], [5.75, 2.88, 11.37], [2.88, 5.75, 11.37], [4.2, 1.55, 12.63], [1.55, 4.2, 12.63], [0.0, 0.0, 14.13], [2.88, 2.88, 14.13], [1.55, 1.55, 15.63], [4.2, 4.2, 15.63], [2.88, 0.0, 16.89], [0.0, 2.88, 16.89], [1.33, 4.43, 18.15], [4.43, 1.33, 18.15], [2.88, 2.88, 19.65], [0.0, 0.0, 19.65], [4.43, 4.43, 21.14], [1.33, 1.33, 21.14], [0.01, 2.88, 22.38], [2.88, 5.75, 22.41], [4.2, 1.58, 23.66], [1.55, 4.19, 23.67], [5.74, 0.0, 25.08], [2.87, 2.88, 25.17], [1.51, 1.52, 26.63], [4.23, 4.25, 26.64], [5.75, 2.88, 27.93], [5.73, 2.88, 48.95], [4.12, 4.5, 48.87], [1.6, 1.26, 48.86], [5.74, 0.0, 47.38], [2.86, 2.88, 47.38], [4.3, 1.44, 45.96], [1.43, 4.32, 45.96], [5.74, 2.88, 44.58], [2.86, 0.01, 44.58], [4.3, 4.32, 43.19], [1.43, 1.44, 43.19], [5.74, 0.01, 41.8], [2.86, 2.88, 41.8], [4.3, 1.44, 40.41], [1.43, 4.32, 40.41], [5.74, 2.88, 39.03], [2.86, 0.01, 39.03], [4.3, 4.32, 37.64], [1.43, 1.44, 37.64], [5.74, 0.01, 36.25], [2.86, 2.88, 36.25], [4.3, 1.44, 34.86], [1.43, 4.32, 34.86], [5.74, 2.88, 33.47], [2.86, 0.0, 33.47], [4.3, 4.31, 32.09], [1.44, 1.46, 32.09], [5.74, 0.01, 30.73], [2.87, 2.88, 30.66], [4.42, 1.5, 29.29], [1.32, 4.27, 29.3], [2.87, 0.01, 28.26]], "relaxed_positions_A": [[2.88, 0.01, 7.05], [1.17, 4.33, 7.1], [4.6, 1.44, 7.11], [2.87, 2.88, 8.56], [5.75, 5.75, 8.63], [4.41, 4.42, 10.12], [1.34, 1.33, 10.12], [5.75, 2.88, 11.37], [2.88, 5.75, 11.37], [4.2, 1.55, 12.63], [1.55, 4.2, 12.63], [0.0, 0.0, 14.13], [2.88, 2.88, 14.13], [1.55, 1.55, 15.63], [4.2, 4.2, 15.63], [2.88, 0.0, 16.89], [0.0, 2.88, 16.89], [1.33, 4.43, 18.15], [4.43, 1.33, 18.15], [2.88, 2.88, 19.65], [0.0, 0.0, 19.65], [4.43, 4.43, 21.14], [1.33, 1.33, 21.14], [0.0, 2.88, 22.39], [2.88, 5.76, 22.41], [4.2, 1.57, 23.65], [1.55, 4.19, 23.65], [5.75, 0.0, 25.1], [2.87, 2.88, 25.18], [1.5, 1.52, 26.65], [4.24, 4.24, 26.65], [5.75, 2.88, 27.97], [5.74, 2.88, 48.95], [4.12, 4.5, 48.87], [1.61, 1.26, 48.86], [5.74, 0.0, 47.38], [2.87, 2.88, 47.38], [4.31, 1.44, 45.96], [1.43, 4.32, 45.96], [5.75, 2.88, 44.58], [2.87, 0.01, 44.58], [4.31, 4.32, 43.19], [1.43, 1.44, 43.19], [5.75, 0.01, 41.8], [2.87, 2.88, 41.8], [4.31, 1.44, 40.42], [1.43, 4.32, 40.42], [5.75, 2.88, 39.03], [2.87, 0.01, 39.03], [4.31, 4.32, 37.64], [1.43, 1.44, 37.64], [5.75, 0.01, 36.25], [2.87, 2.88, 36.25], [4.31, 1.44, 34.86], [1.43, 4.32, 34.86], [5.74, 2.88, 33.48], [2.87, 0.01, 33.47], [4.3, 4.31, 32.09], [1.44, 1.46, 32.09], [5.75, 0.01, 30.73], [2.87, 2.89, 30.67], [4.42, 1.5, 29.3], [1.32, 4.28, 29.3], [2.87, 0.01, 28.26]], "largest_force_eV_per_A": 0.022}, "notes_on_the_results": {"known_limit": "Our DFT code often warns that a k-mesh, which is shifted off Γ, lacks the crystal's symmetry. For 107 bulk crystals with that warning, the HSE06 gaps were within 0.1 eV of VASP's. Its effect on the slabs is untested. ", "warnings": ["Cu₂CdGeSe₄'s bare levels, and so the dipole, are those of its partly filled plane, and may be far from a real surface's. So may the line-up, where the crystals hardly bond.", "GaAs's bare levels, and so the dipole, are those of its partly filled plane, and may be far from a real surface's. So may the line-up, where the crystals hardly bond.", "In r²SCAN's narrower gaps the two crystals' bands overlap, so charge that passes between them may make the offsets too small."]}, "run_times": ["structure search with the learned potential PET-MAD and D3 (64 atoms): 155 s on 16 vCPUs (Intel Xeon).", "r²SCAN+rVV10 potentials and edges of a bulk crystal in our DFT code, 2 runs (2 to 8 atoms): 9 to 15 s each on 16 vCPUs (AMD EPYC, Intel Xeon).", "HSE06 band edges of a bulk crystal in our DFT code, 2 runs (2 to 8 atoms): 11 to 19 s each on 16 vCPUs (AMD EPYC, Intel Xeon).", "r²SCAN+rVV10 relaxation of a slab in our DFT code, 5 runs (32 to 64 atoms): 28 to 178 s each on 16 vCPUs (AMD EPYC, Intel Xeon).", "r²SCAN+rVV10 single point of a slab in our DFT code, 5 runs (32 to 64 atoms): 16 to 80 s each on 16 vCPUs (AMD EPYC, Intel Xeon)."]}